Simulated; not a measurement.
{"series": "Ti clusters on bare β-Si₃N₄(0001)", "what_changes": "the number of atoms", "about": "These values are gathered from the members' own records, and the series may have further members that aren't given here. A pair of members is compared in the methods that have both. The methods disagree on it if two put it in opposite orders, each by more than any stated margin, and it's otherwise too close to tell if one is within that margin. Signs are counted likewise. A percentage is null where the mean size is within the margin. Agreement between methods doesn't show that they're right.", "quantities": [{"quantity": "energy per atom over the bulk metal, in eV", "methods_and_checks": ["Slab DFT in our DFT code, on the lowest flat and heaped clusters that a search with learned potentials and DFT found. Each semilocal method relaxed those, and any hybrid's or VASP's values are single points. A positive binding is a gain. One that breaks or much stretches a bond of the slab counts as reacted, and is used only where no other was found, or where most clusters react. A cluster is heaped if an atom sits on top of others, or stands over 1.2 Å above one and clearly further from the slab, so an upright one counts. Any other is called flat, and can be tilted, puckered or even three-dimensional. Either may be a saddle. This method missed our own marks against measurements. In r²SCAN+rVV10, dimers' binding on metals had a median error of 47% (0.09 eV; always guessing the measured median gives 34%), too strong in 6 of 14, with the right sign in 10 of 11 changes over 0.1 eV. Lone atoms' binding, nearly all on metals, had a median error of 26% (0.53 eV; always guessing the measured median gives 15%), too strong in 21 of 26, with the right sign in 48 of 62 changes over 0.1 eV. Whether the flat cluster of six is the lower gave the observed wetting in 50 of 59 pairs, and wrongly said 'wets' in 9 and 'does not wet' in 0, while guessing that metals alone are wetted gets 50. No nitride, silica or passivated face was among these. The search can miss a form's lowest cluster, and the slab, its mesh or a sheet's cell can be too small. A search of twice the effort from another seed, on 25 random pairs whose surface mostly stays intact, ended over 0.1 eV lower for 8 of 129 structures and as much higher for 1 (by at most 1.2 eV, or 11% of that one's binding against free atoms). It found 6 forms that the first hadn't, and missed 3. With a denser mesh (and a metal one layer thicker) or a wider sheet, the binding per atom of 12 clusters of four against free atoms moved by at most 0.09 eV (2%). Heaped less flat moved by at most 0.11 eV (10% of its mean size), but for one case whose new search missed the lowest heap, by 2.0 eV."], "members": [{"member": "2 atoms", "note": "The surface reacts, and a lower structure may well have been missed.", "r²SCAN+rVV10": -1.85, "PBEsol": -1.74, "rev-vdW-DF2": -1.81}, {"member": "3 atoms", "note": "The surface reacts, and a lower structure may well have been missed.", "r²SCAN+rVV10": -1.94, "PBEsol": -1.86, "rev-vdW-DF2": -1.91}], "agreement": {"margin": 0.04, "all methods": {"on_each_member's_sign": {"agree": 2, "disagree": 0}, "on_each_pair's_order": {"agree": 1, "disagree": 0}}, "PBEsol against r²SCAN+rVV10": {"on_each_member's_sign": {"agree": 2, "disagree": 0}, "on_each_pair's_order": {"agree": 1, "disagree": 0}, "mean_difference": 0.095, "mean_absolute_difference_as_percent_of_the_mean_size": 5.0, "mean_absolute_difference_in_changes_between_members_as_percent_of_their_mean_size": 33.3}, "rev-vdW-DF2 against r²SCAN+rVV10": {"on_each_member's_sign": {"agree": 2, "disagree": 0}, "on_each_pair's_order": {"agree": 1, "disagree": 0}, "mean_difference": 0.035, "mean_absolute_difference_as_percent_of_the_mean_size": 1.8, "mean_absolute_difference_in_changes_between_members_as_percent_of_their_mean_size": 11.1}}}]}